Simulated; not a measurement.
{"formula": "Bi2CmO4I", "space_group": "P4/mmm", "property": "Bader charges", "method": {"name": "r²SCAN, with Bader's analysis of the density", "program": "our DFT code", "known_error": "In our tests on over 100 crystals, our DFT code's and VASP's mean charges of an element differed by 0.01 e in the median, and by about 0.3 e at most, in perchlorates, where our DFT code's match a calculation with all the electrons."}, "notes": ["A Bader charge is not an oxidation state: in a salt it's usually smaller, and in an alloy it also counts how the atoms share the space.", "Our own script averages the atoms' charges, and gives any maximum of the density on a bond between two like atoms of a non-metal or metalloid to those atoms.", "The values leave out spin–orbit coupling.", "The remaining notes are on the crystal's structure and ground state.", "Nearly all the compounds of Cm from which the hull is built are copies of like elements' compounds, so a missing competing phase is likelier than usual.", "The ground state's two gaps alone don't show whether spin–orbit coupling has inverted the bands.", "With spin–orbit coupling a gap in r²SCAN is usually too narrow, unless the bands are inverted, so it needn't be nearer the real one than the gap without.", "r²SCAN can choose the wrong magnetic order, or give one to a crystal that really has none."], "structure": {"cell": {"a": 3.965, "c": 9.748}, "sites": [["Bi", "2g", 0, 0, 0.2582], ["Cm", "1c", 0.5, 0.5, 0], ["O", "4i", 0, 0.5, 0.1487], ["I", "1d", 0.5, 0.5, 0.5]], "relaxed_in": "r²SCAN", "starting_structure": "a guess, made by putting other elements into another crystal's structure, with its cell estimated from like compounds, by learned potentials and a fit to DFT's volumes"}, "values": {"mean_charges_e": {"Bi": 1.83, "Cm": 2.17, "O": -1.29, "I": -0.65}, "mean_basin_volumes_Å3": {"Bi": 20.7, "Cm": 16.6, "O": 13.6, "I": 40.9}}, "ground_state": {"method": "r²SCAN", "program": "our DFT code", "energy_above_hull_meV_per_atom": 0, "magnetic_order": "antiferromagnetic"}, "notes_on_the_results": {"notes": ["The remaining notes are on the crystal's structure and ground state.", "At its size, the gap in r²SCAN is typically 20 to 40% too narrow, by our tests, and can be under half the real one."]}, "run_times": {"this_property": ["Our DFT code, r²SCAN single point with Bader charges (16 atoms, 128 k-points, spin-polarised): 2.1 min on 4 vCPUs (Intel Xeon)."]}}